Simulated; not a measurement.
{"formula": "Ag6SiO4(SeO4)", "space_group": "I4_1/amd", "property": "Bader charges", "method": {"name": "r²SCAN, with Bader's analysis of the density", "program": "our DFT code", "known_error": "In our tests on over 100 crystals, our DFT code's and VASP's mean charges of an element differed by 0.01 e in the median, and by about 0.3 e at most, in perchlorates, where our DFT code's match a calculation with all the electrons."}, "notes": ["Sites are numbered by element in the order of the structure's list, and are given only where an element's atoms differ by 0.05 e or more.", "A Bader charge is not an oxidation state: in a salt it's usually smaller, and in an alloy it also counts how the atoms share the space.", "Our own script averages the atoms' charges, and gives any maximum of the density on a bond between two like atoms of a non-metal or metalloid to those atoms.", "Electrons between the atoms, as in an electride, count as an atom's unless the density has a maximum there.", "The remaining notes are on the crystal's structure and ground state.", "r²SCAN puts Cu's and Ag's filled d levels too high, so such a compound's gap is typically 0.8 to 1.5 eV too narrow, and can close."], "structure": {"origin_choice": 2, "cell": {"a": 7.024, "c": 18.122}, "sites": [["Ag", "8e", 0, 0.25, 0.111], ["Ag", "16f", 0.2022, 0, 0], ["Si", "4a", 0, 0.75, 0.125], ["Se", "4b", 0, 0.25, 0.375], ["O", "16h", 0, 0.057, 0.4268], ["O", "16h", 0, 0.0577, 0.8231]], "relaxed_in": "r²SCAN", "starting_structure": "a guess, made by putting other elements into another crystal's structure, and relaxing or resizing it with learned potentials"}, "values": {"mean_charges_e": {"Ag": 0.63, "Si": 3.29, "Se": 2.92, "O": -1.25}, "charges_of_unlike_sites_e": {"O1": -1.1, "O2": -1.4}, "mean_basin_volumes_Å3": {"Ag": 18.0, "Si": 2.8, "Se": 8.0, "O": 13.1}}, "ground_state": {"method": "r²SCAN", "program": "our DFT code", "energy_above_hull_meV_per_atom": 0, "magnetic_order": "none"}, "run_times": {"this_property": ["Our DFT code, r²SCAN single point with Bader charges (32 atoms, 200 k-points): 20 s on 16 vCPUs (AMD EPYC)."]}}